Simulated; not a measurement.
{"material": "amorphous Mg₃₅Al₃₁Si₁₈Y₁₆ oxide", "family": "silicate, aluminate and oxynitride glasses", "design": {"Al": 31, "Mg": 35, "Sr": 0, "La": 0, "Y": 16, "Sc": 0, "Ta": 0, "Ti": 0, "nitrogen": 0}, "nominal_atomic_percent": {"Mg": 14.49, "Al": 12.84, "Si": 7.45, "Y": 6.62, "O": 58.59}, "method": "One small cell of this glass, which a learned potential quenched from the melt. r²SCAN in the DFT code relaxed the atoms without spin, in a cell whose volume the potential had set, and HSE06 was run on the result. A gap lies between a cell's highest filled and lowest empty levels at Γ, so tail and defect states count. The formation energy is from the elements' crystals and O₂ and N₂ molecules, with no correction. The quench is many orders of magnitude faster than any real melt's, and the glass has no hydrogen or pores, so a deposited film may be denser or lighter. This composition may crystallise or unmix when it is really melted.", "check_against_measurements": "None of these values has been checked against measurements.", "atoms_in_the_cell": {"Al": 11, "Mg": 12, "O": 48, "Si": 6, "Y": 5}, "shows_crystalline_order": false, "formation_energy_ev_per_atom": -3.139, "r2scan_gap_ev": 4.148, "hse06_gap_ev": 5.219, "relaxation": {"converged": true, "steps": 5, "energy_change_ev": -0.057, "largest_force_left_ev_per_angstrom": 0.051}, "structure_from_the_learned_potential": {"cubic_cell_side_angstrom": 10.031, "positions_angstrom": {"Al": [[1.026, 7.922, 4.36], [3.528, 3.557, 9.415], [0.581, 0.636, 5.19], [8.939, 7.664, 2.016], [7.905, 9.016, 4.769], [0.93, 3.103, 0.794], [3.17, 9.361, 3.335], [2.848, 1.457, 1.568], [6.304, 6.821, 6.703], [0.34, 2.786, 3.535], [8.865, 4.761, 2.477]], "Mg": [[6.059, 5.624, 0.022], [5.587, 1.106, 3.819], [1.953, 0.812, 8.593], [0.362, 2.804, 6.98], [6.041, 8.743, 1.949], [9.939, 8.962, 7.434], [3.909, 6.595, 4.749], [7.35, 0.99, 7.175], [6.159, 3.994, 7.687], [5.99, 2.293, 0.846], [3.45, 6.559, 1.899], [4.918, 9.345, 5.785]], "O": [[0.717, 0.781, 7.059], [9.218, 7.334, 8.51], [8.024, 9.507, 8.2], [2.603, 7.488, 3.499], [6.757, 5.195, 6.334], [8.441, 2.604, 7.463], [3.634, 1.133, 3.134], [1.944, 7.082, 0.682], [6.42, 0.775, 2.026], [1.209, 2.402, 5.124], [9.447, 3.158, 1.845], [7.445, 7.564, 5.627], [9.689, 7.141, 3.591], [9.786, 4.393, 3.966], [4.671, 7.439, 6.421], [1.437, 1.463, 0.385], [4.182, 1.404, 5.697], [0.413, 4.802, 6.907], [7.684, 8.238, 0.582], [5.494, 3.142, 3.857], [5.739, 2.057, 7.735], [7.48, 4.451, 9.115], [4.711, 4.722, 8.878], [4.09, 9.916, 7.772], [2.127, 4.291, 0.169], [9.159, 6.0, 1.274], [9.588, 1.199, 3.688], [3.103, 2.413, 7.995], [4.615, 5.521, 3.263], [9.523, 9.225, 5.451], [4.055, 2.26, 0.514], [1.722, 8.987, 9.112], [6.749, 0.21, 5.389], [1.801, 9.57, 4.48], [2.689, 9.526, 1.552], [4.867, 7.295, 0.708], [1.019, 7.052, 5.888], [2.835, 5.071, 5.562], [1.855, 2.851, 2.502], [6.497, 7.26, 8.446], [9.956, 3.5, 9.326], [6.048, 4.199, 1.455], [4.834, 8.924, 3.784], [7.802, 1.949, 10.01], [0.083, 8.912, 1.35], [7.835, 8.782, 3.0], [7.376, 5.119, 3.422], [2.286, 6.255, 7.993]], "Si": [[7.839, 8.1, 8.987], [1.727, 5.729, 6.558], [5.89, 4.502, 3.045], [4.297, 1.456, 7.322], [1.554, 8.668, 0.679], [8.384, 3.114, 9.035]], "Y": [[8.595, 0.706, 1.744], [3.269, 3.039, 4.419], [8.767, 5.733, 5.354], [3.841, 7.652, 8.708], [0.519, 5.768, 9.398]]}}, "structure_relaxed_by_dft": {"cubic_cell_side_angstrom": 10.031, "positions_angstrom": {"Al": [[1.032, 7.916, 4.354], [3.528, 3.556, 9.437], [0.578, 0.634, 5.189], [8.942, 7.654, 2.025], [7.908, 9.026, 4.771], [0.912, 3.106, 0.801], [3.172, 9.355, 3.336], [2.834, 1.463, 1.585], [6.314, 6.827, 6.698], [0.338, 2.789, 3.54], [8.862, 4.755, 2.482]], "Mg": [[6.073, 5.607, 0.01], [5.617, 1.096, 3.782], [1.917, 0.823, 8.614], [0.362, 2.81, 6.972], [6.052, 8.731, 1.949], [9.892, 8.992, 7.433], [3.92, 6.588, 4.738], [7.33, 1.0, 7.18], [6.148, 3.994, 7.671], [5.994, 2.277, 0.803], [3.447, 6.54, 1.896], [4.929, 9.354, 5.776]], "O": [[0.701, 0.789, 7.074], [9.222, 7.345, 8.524], [8.002, 9.506, 8.204], [2.612, 7.49, 3.49], [6.77, 5.204, 6.341], [8.44, 2.606, 7.452], [3.634, 1.126, 3.145], [1.966, 7.087, 0.672], [6.432, 0.767, 1.997], [1.205, 2.397, 5.126], [9.445, 3.155, 1.858], [7.459, 7.571, 5.631], [9.689, 7.137, 3.597], [9.766, 4.387, 3.984], [4.682, 7.449, 6.41], [1.412, 1.466, 0.407], [4.165, 1.402, 5.731], [0.445, 4.807, 6.927], [7.672, 8.212, 0.582], [5.502, 3.136, 3.838], [5.721, 2.06, 7.77], [7.477, 4.444, 9.091], [4.71, 4.713, 8.875], [4.101, 9.916, 7.795], [2.119, 4.291, 0.186], [9.175, 5.993, 1.276], [9.584, 1.197, 3.681], [3.084, 2.4, 8.032], [4.607, 5.504, 3.245], [9.518, 9.239, 5.457], [4.045, 2.257, 0.532], [1.722, 8.998, 9.122], [6.746, 0.222, 5.387], [1.798, 9.569, 4.471], [2.689, 9.527, 1.551], [4.862, 7.283, 0.7], [1.034, 7.046, 5.883], [2.852, 5.067, 5.573], [1.858, 2.865, 2.505], [6.491, 7.255, 8.445], [9.956, 3.502, 9.319], [6.052, 4.184, 1.434], [4.844, 8.938, 3.778], [7.818, 1.953, 9.992], [0.093, 8.893, 1.356], [7.841, 8.791, 2.996], [7.359, 5.141, 3.396], [2.31, 6.266, 7.988]], "Si": [[7.831, 8.099, 8.986], [1.745, 5.736, 6.556], [5.883, 4.489, 3.017], [4.281, 1.46, 7.355], [1.559, 8.665, 0.682], [8.386, 3.119, 9.02]], "Y": [[8.6, 0.707, 1.728], [3.269, 3.023, 4.418], [8.769, 5.749, 5.359], [3.85, 7.681, 8.716], [0.531, 5.765, 9.383]]}}, "run_times": ["a learned potential's quench at 7 K/ps in LAMMPS, 4 melts to a run, 4 runs (401 atoms): 3,348 to 4,242 s each on 4 vCPUs (AMD EPYC).", "a learned potential's quench of 6 small cells in LAMMPS (82 atoms): 258 s on 4 vCPUs (AMD EPYC).", "r²SCAN relaxation, 6 runs (80 to 82 atoms): 24 to 65 s each on 16 vCPUs (Intel Xeon).", "r²SCAN single point, 6 runs (80 to 82 atoms): 6 to 16 s each on 16 vCPUs (AMD EPYC, Intel Xeon).", "HSE06 single point, 6 runs (80 to 82 atoms): 12 to 26 s each on 16 vCPUs (AMD EPYC, Intel Xeon)."]}